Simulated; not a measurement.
{"material": "amorphous Si₇₇La₁₆Ti₇ oxynitride with 20% N", "family": "silicate, aluminate and oxynitride glasses", "design": {"Al": 0, "Mg": 0, "Sr": 0, "La": 16, "Y": 0, "Sc": 0, "Ta": 0, "Ti": 7, "nitrogen": 20}, "nominal_atomic_percent": {"Si": 28.05, "La": 5.83, "Ti": 2.55, "O": 50.86, "N": 12.71}, "method": "One small cell of this glass, which a learned potential quenched from the melt. r²SCAN in the DFT code relaxed the atoms without spin, in a cell whose volume the potential had set, and HSE06 was run on the result. A gap lies between a cell's highest filled and lowest empty levels at Γ, so tail and defect states count. The formation energy is from the elements' crystals and O₂ and N₂ molecules, with no correction. The quench is many orders of magnitude faster than any real melt's, and the glass has no hydrogen or pores, so a deposited film may be denser or lighter. This composition may crystallise, unmix or lose nitrogen when it is really melted.", "check_against_measurements": "None of these values has been checked against measurements.", "atoms_in_the_cell": {"La": 4, "N": 10, "O": 41, "Si": 23, "Ti": 2}, "shows_crystalline_order": false, "formation_energy_ev_per_atom": -2.633, "r2scan_gap_ev": 2.997, "hse06_gap_ev": 4.153, "relaxation": {"converged": true, "steps": 7, "energy_change_ev": -0.121, "largest_force_left_ev_per_angstrom": 0.062}, "structure_from_the_learned_potential": {"cubic_cell_side_angstrom": 10.374, "positions_angstrom": {"La": [[0.681, 0.911, 8.831], [6.828, 7.262, 1.761], [1.437, 7.658, 2.87], [0.491, 5.349, 0.293]], "N": [[8.431, 9.046, 1.179], [8.967, 6.703, 10.081], [4.423, 1.429, 1.05], [2.621, 0.338, 9.929], [9.355, 4.111, 4.549], [7.661, 4.783, 2.14], [2.158, 4.836, 7.487], [6.253, 0.949, 5.133], [7.042, 10.309, 7.675], [5.926, 2.64, 2.919]], "O": [[6.819, 2.661, 7.351], [5.605, 5.4, 3.585], [3.094, 2.947, 9.325], [7.434, 4.897, 8.675], [3.256, 5.484, 9.842], [2.359, 5.622, 1.821], [10.187, 8.661, 4.046], [7.333, 1.238, 0.897], [4.146, 7.388, 1.271], [7.444, 8.79, 4.383], [0.547, 2.791, 6.412], [5.954, 10.29, 2.665], [6.569, 5.056, 6.234], [9.358, 9.258, 9.03], [2.877, 9.683, 2.059], [4.603, 3.197, 5.25], [7.511, 7.588, 7.975], [8.799, 6.723, 5.19], [4.865, 4.386, 7.988], [3.603, 5.98, 5.412], [6.289, 6.717, 10.132], [2.784, 8.184, 9.154], [4.97, 4.743, 1.303], [8.309, 0.56, 3.218], [0.998, 5.948, 5.212], [9.073, 9.059, 6.432], [0.346, 3.42, 8.993], [0.165, 1.786, 3.955], [2.273, 7.623, 6.738], [9.985, 0.975, 1.312], [3.811, 1.179, 3.729], [4.374, 9.315, 7.354], [1.782, 10.074, 7.381], [9.847, 5.077, 7.055], [4.909, 1.253, 8.657], [0.622, 8.028, 0.665], [1.927, 1.893, 2.022], [10.126, 3.479, 1.968], [8.725, 1.599, 5.972], [10.04, 5.934, 2.531], [5.243, 9.378, 9.834]], "Si": [[9.162, 4.591, 2.84], [6.108, 4.287, 2.439], [0.367, 2.01, 2.36], [3.216, 0.906, 2.226], [2.256, 6.096, 6.281], [6.458, 4.2, 7.621], [3.759, 5.82, 1.008], [3.394, 4.401, 8.641], [3.796, 1.536, 9.82], [0.626, 4.006, 7.525], [5.425, 10.094, 8.368], [7.203, 1.304, 6.554], [7.555, 6.456, 9.192], [9.477, 8.273, 0.097], [8.949, 8.336, 4.984], [8.505, 0.275, 1.6], [5.954, 1.351, 1.757], [6.996, 10.307, 3.951], [9.813, 2.551, 5.191], [2.796, 8.866, 7.652], [9.788, 5.495, 5.474], [8.217, 9.034, 7.809], [5.106, 1.985, 4.312]], "Ti": [[3.501, 9.118, 0.182], [5.072, 4.954, 5.234]]}}, "structure_relaxed_by_dft": {"cubic_cell_side_angstrom": 10.374, "positions_angstrom": {"La": [[0.683, 0.859, 8.851], [6.804, 7.295, 1.737], [1.434, 7.695, 2.865], [0.472, 5.337, 0.307]], "N": [[8.444, 9.037, 1.191], [8.966, 6.701, 10.074], [4.43, 1.419, 1.042], [2.655, 0.32, 9.89], [9.359, 4.115, 4.557], [7.658, 4.804, 2.137], [2.145, 4.843, 7.497], [6.25, 0.954, 5.13], [7.045, 10.304, 7.663], [5.94, 2.627, 2.908]], "O": [[6.821, 2.675, 7.333], [5.597, 5.336, 3.616], [3.12, 2.94, 9.31], [7.438, 4.906, 8.657], [3.262, 5.476, 9.837], [2.35, 5.623, 1.811], [10.176, 8.684, 4.041], [7.336, 1.208, 0.892], [4.134, 7.385, 1.264], [7.451, 8.809, 4.405], [0.538, 2.782, 6.43], [5.951, 10.27, 2.675], [6.577, 5.059, 6.213], [9.36, 9.255, 9.034], [2.872, 9.701, 2.053], [4.619, 3.181, 5.26], [7.508, 7.597, 7.991], [8.801, 6.735, 5.203], [4.86, 4.404, 7.944], [3.588, 5.965, 5.415], [6.267, 6.703, 10.111], [2.808, 8.185, 9.134], [4.976, 4.757, 1.316], [8.293, 0.584, 3.224], [0.989, 5.972, 5.231], [9.102, 9.058, 6.447], [0.353, 3.415, 9.004], [0.164, 1.771, 3.974], [2.286, 7.637, 6.728], [9.994, 0.956, 1.35], [3.8, 1.198, 3.719], [4.356, 9.373, 7.345], [1.743, 10.053, 7.37], [9.846, 5.07, 7.062], [4.954, 1.268, 8.667], [0.628, 8.028, 0.653], [1.92, 1.91, 2.025], [10.099, 3.467, 1.997], [8.715, 1.596, 5.962], [10.036, 5.942, 2.559], [5.242, 9.37, 9.818]], "Si": [[9.154, 4.606, 2.852], [6.112, 4.275, 2.434], [0.357, 2.012, 2.382], [3.205, 0.91, 2.214], [2.249, 6.103, 6.288], [6.459, 4.224, 7.595], [3.75, 5.818, 1.009], [3.4, 4.4, 8.637], [3.813, 1.528, 9.806], [0.617, 3.999, 7.542], [5.427, 10.102, 8.361], [7.198, 1.309, 6.551], [7.549, 6.454, 9.196], [9.478, 8.262, 0.1], [8.96, 8.348, 4.989], [8.517, 0.262, 1.618], [5.964, 1.331, 1.751], [6.996, 10.31, 3.955], [9.82, 2.556, 5.202], [2.8, 8.881, 7.643], [9.786, 5.501, 5.486], [8.229, 9.028, 7.809], [5.105, 1.987, 4.295]], "Ti": [[3.521, 9.088, 0.152], [5.052, 4.937, 5.246]]}}, "run_times": ["a learned potential's quench at 7 K/ps in LAMMPS, 4 melts to a run, 4 runs (398 to 401 atoms): 4,393 to 4,802 s each on 4 vCPUs (AMD EPYC).", "a learned potential's quench of 6 small cells in LAMMPS (80 atoms): 281 s on 4 vCPUs (AMD EPYC).", "r²SCAN relaxation, 6 runs (77 to 82 atoms): 53 to 91 s each on 16 vCPUs (AMD EPYC).", "r²SCAN single point, 6 runs (77 to 82 atoms): 7 to 11 s each on 16 vCPUs (AMD EPYC, Intel Xeon).", "HSE06 single point, 6 runs (77 to 82 atoms): 14 to 24 s each on 16 vCPUs (AMD EPYC)."]}